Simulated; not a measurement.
{"formula": "La2AgAl6Si4", "space_group": "R-3m", "property": "plasma frequency and Fermi velocity", "method": {"name": "r²SCAN", "program": "The DFT code and BoltzTraP2 26.3.1", "known_error": "In our tests on 28 metals, its plasma frequencies missed the measured ones by 13% in the median and were mostly too high, most of all in the magnets Fe and FeSn, at 1.7 and 2.6 times the measured."}, "notes": ["BoltzTraP2 interpolated the bands from 612 irreducible k-points. The sums over the Fermi surface are at 300 K, without spin–orbit coupling. The plasma frequency is Drude's, unscreened. All electrons are taken to have one mean free path λ, which isn't calculated. Correlations that make electrons heavier are left out."], "structure": {"cell": {"a": 4.224, "c": 53.01}, "sites": [["La", "6c", 0, 0, 0.4335], ["Ag", "3a", 0, 0, 0], ["Al", "6c", 0, 0, 0.0495], ["Al", "6c", 0, 0, 0.1844], ["Al", "6c", 0, 0, 0.3178], ["Si", "6c", 0, 0, 0.1367], ["Si", "6c", 0, 0, 0.2694]], "relaxed_in": "r²SCAN", "starting_structure": "a guess, made by putting other elements into a structure that a learned potential had relaxed, and scaling its cell"}, "values": {"plasma_frequency_eV": 3.77, "rms_fermi_velocity_1e5_m_per_s": 6.6, "resistivity_times_mean_free_path_1e-16_ohm_m2": 23.7, "lowest_plasma_frequency_eV": 1.63, "highest_plasma_frequency_eV": 4.48, "resistivity_times_mean_free_path_along_best_axis_1e-16_ohm_m2": 17.0, "resistivity_times_mean_free_path_along_worst_axis_1e-16_ohm_m2": 109}, "ground_state": {"method": "r²SCAN", "program": "dft", "energy_above_hull_meV_per_atom": 12, "magnetic_order": "none"}, "notes_on_the_results": {"notes": ["The plasma frequency is 4.48 eV in the ab plane and 1.63 along c, with a root mean square of 3.77. On their own k-mesh, these sums have 0.26 states per eV and atom at the Fermi level.", "The resistivity times λ is 17.0 × 10⁻¹⁶ Ω m² in the ab plane and 109 along c, with a harmonic mean of 23.7."]}, "run_times": {"this_property": ["r²SCAN single point with band energies (13 atoms, 196 k-points, bands at 33 k-points): 14 s on 4 vCPUs (AMD EPYC).", "r²SCAN single point with band energies, 6 runs (13 atoms, 196 k-points): from 10 s (bands at 111 k-points) to 32 s (bands at 320 k-points) on 16 vCPUs (AMD EPYC), summing to 2.1 min.", "BoltzTraP2, band interpolation and Boltzmann transport, 4 runs (13 atoms, 6 bands): from 3 s (111 irreducible k-points) to 4 s (612 irreducible k-points) on 4 vCPUs (AMD EPYC), summing to 15 s.", "Together these used 36 vCPU-minutes."]}}